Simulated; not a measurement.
{"series": "Selective deposition: HfCl₄ [hafnium tetrachloride] on a layer of SiMe₃(NMe₂) [(dimethylamino)trimethylsilane] on each surface", "what_changes": "the surface", "about": "These values are gathered from the members' own records, and the series may have further members that aren't given here. A pair of members is compared in the methods that have both. The methods disagree on it if two put it in opposite orders, each by more than any stated margin, and it's otherwise too close to tell if one is within that margin. Signs are counted likewise. A percentage is null where the mean size is within the margin. Agreement between methods doesn't show that they're right.", "quantities": [{"quantity": "the whole precursor's adsorption energy on the full layer, in eV", "methods_and_checks": ["Plane-wave PAW DFT on slabs in the DFT code. Learned potentials proposed the structures, r²SCAN+rVV10 converged them, and any other method is a single point on those. Energies have no zero-point terms. Each member has the fastest of its searched reactions, by transition-state theory at 250 °C and 10 Pa, so the sort can change along the series. A product can fall back until its by-product leaves, or until a further step uses it up, which is assumed to take a second. An H atom that splits off an arriving molecule on a metal is assumed not to return. The layer is one packing in a small periodic cell, on an ideal slab, and a missing molecule repeats in every cell. A real layer has a range of gaps, and boundaries and dirt, and can spread aside to make room. A co-reactant can also change it, as by hydrolysing a silane's remaining ligands. So these numbers don't say whether a real film grows. No barrier in a layer has been checked against a measurement. Forty cases on layers were searched again, from another seed and with twice the effort. In r²SCAN+rVV10, 76 bound states moved by 0.06 eV on average (5% of the binding), and three were lower by 0.2 to 0.9 eV. 126 reactions' tops moved by 0.15 eV (13% of their mean distance from the gas's level): 12 were lower by 0.2 to 1.3 eV, and 14 higher by 0.2 to 1.0. So the fastest rate at 250 °C moved over a hundredfold on 17 of 75 faces. Both searches share their potentials and their rules for sites, and can miss the same path. These are calculated steps on ideal slabs, and no forecast of whether or where a film grows, even where the methods agree. A rule that we built on such steps called 22 of 50 published cases of selective deposition rightly (44%), where always saying “no selectivity” gets 25."], "members": [{"member": "Cu₂O(100) with 5.6 bridging OH per nm² (a model of copper's native oxide)", "r²SCAN+rVV10": -0.35, "rev-vdW-DF2": -0.32, "optB88-vdW": -0.49, "HSE06-D3(BJ)": -0.49}, {"member": "Mo(110), with half a layer of O in threefold hollows (2×1)", "r²SCAN+rVV10": -1.4, "rev-vdW-DF2": -1.08, "optB88-vdW": -1.28}, {"member": "Ru(0001), with a quarter layer of O in hcp hollows (2×2)", "r²SCAN+rVV10": -2.28, "rev-vdW-DF2": -1.8, "optB88-vdW": -1.92}, {"member": "Si(100)-(2×1), with one OH and one H on each dimer, and every OH on the same side of the row", "r²SCAN+rVV10": -0.3, "rev-vdW-DF2": -0.28, "optB88-vdW": -0.43, "HSE06-D3(BJ)": -0.42, "ωB97M-V": -0.35}, {"member": "Si₀.₅Ge₀.₅(100), with OH on each dimer's Si and H on its Ge, on alternate sides of the row", "r²SCAN+rVV10": -0.36, "rev-vdW-DF2": -0.3, "optB88-vdW": -0.47, "HSE06-D3(BJ)": -0.43, "ωB97M-V": -0.41}, {"member": "W(110), with half a layer of O in threefold hollows (2×1)", "r²SCAN+rVV10": -1.77, "rev-vdW-DF2": -1.4, "optB88-vdW": -1.58}, {"member": "a disordered RuO₂ layer on Ru(0001), with 3.8 OH per nm² (a model of ruthenium's native oxide)", "r²SCAN+rVV10": -0.45, "rev-vdW-DF2": -0.35, "optB88-vdW": -0.54}, {"member": "amorphous Al₂O₃ with 7.2 F per nm²", "r²SCAN+rVV10": -1.43, "rev-vdW-DF2": -1.14, "optB88-vdW": -1.41, "HSE06-D3(BJ)": -1.5, "ωB97M-V": -1.54}, {"member": "amorphous Al₂O₃ with 7.2 OH per nm²", "r²SCAN+rVV10": -1.27, "rev-vdW-DF2": -0.89, "optB88-vdW": -1.2, "HSE06-D3(BJ)": -1.39, "ωB97M-V": -1.65}, {"member": "amorphous HfO₂ with 6.7 OH per nm²", "r²SCAN+rVV10": -1.27, "rev-vdW-DF2": -0.8, "optB88-vdW": -1.13, "HSE06-D3(BJ)": -1.51, "ωB97M-V": -1.58}, {"member": "amorphous InGaZnO₄ with 6.9 OH per nm²", "r²SCAN+rVV10": -0.38, "rev-vdW-DF2": -0.33, "optB88-vdW": -0.49, "HSE06-D3(BJ)": -0.48, "ωB97M-V": -0.43}, {"member": "amorphous MoO₃ with 4.1 OH per nm² (a model of molybdenum's native oxide)", "r²SCAN+rVV10": -1.0, "rev-vdW-DF2": -0.76, "optB88-vdW": -1.04, "HSE06-D3(BJ)": -0.94, "ωB97M-V": -1.1}, {"member": "amorphous Si₂N₂O with 1.7 NH₂, 3.4 OH and 3.4 NH per nm²", "r²SCAN+rVV10": -0.54, "rev-vdW-DF2": -0.27, "optB88-vdW": -0.56, "HSE06-D3(BJ)": -0.68, "ωB97M-V": -0.79}, {"member": "amorphous Ta₂O₅ with 4.7 OH per nm²", "r²SCAN+rVV10": -0.41, "rev-vdW-DF2": -0.4, "optB88-vdW": -0.6, "HSE06-D3(BJ)": -0.57, "ωB97M-V": -0.48}, {"member": "amorphous TiO₂ with 4.1 OH per nm²", "note": "It binds more strongly beyond a barrier to its entry.", "r²SCAN+rVV10": -0.44, "rev-vdW-DF2": -0.41, "optB88-vdW": -0.6, "HSE06-D3(BJ)": -0.57, "ωB97M-V": -0.5}, {"member": "amorphous WO₃ with 4.1 OH per nm² (a model of tungsten's native oxide)", "r²SCAN+rVV10": -0.41, "rev-vdW-DF2": -0.35, "optB88-vdW": -0.55, "HSE06-D3(BJ)": -0.55, "ωB97M-V": -0.48}, {"member": "bare C54-TiSi₂(001)", "r²SCAN+rVV10": -3.56, "rev-vdW-DF2": -3.37, "optB88-vdW": -3.51}, {"member": "bare Co(0001)", "note": "It binds more strongly beyond a barrier to its entry.", "r²SCAN+rVV10": -0.63, "rev-vdW-DF2": -0.55, "optB88-vdW": -0.78}, {"member": "bare CoSi₂(111), ending in a Si–Co–Si trilayer", "r²SCAN+rVV10": -0.36, "rev-vdW-DF2": -0.32, "optB88-vdW": -0.49}, {"member": "bare Cu(100)", "note": "It binds more strongly beyond a barrier to its entry.", "r²SCAN+rVV10": -1.05, "optB88-vdW": -0.99}, {"member": "bare Cu(110)", "r²SCAN+rVV10": -1.19, "rev-vdW-DF2": -0.78, "optB88-vdW": -0.98}, {"member": "bare Ir(111)", "r²SCAN+rVV10": -1.14, "rev-vdW-DF2": -0.73, "optB88-vdW": -0.77}, {"member": "bare Mo(110)", "note": "It binds more strongly beyond a barrier to its entry.", "r²SCAN+rVV10": -0.46, "rev-vdW-DF2": -0.37, "optB88-vdW": -0.56}, {"member": "bare NiSi(010), in the setting Pnma, whose b is the shortest axis", "r²SCAN+rVV10": -1.75, "rev-vdW-DF2": -1.39, "optB88-vdW": -1.49}, {"member": "bare Rh(111)", "note": "It binds more strongly beyond a barrier to its entry.", "r²SCAN+rVV10": -0.72, "rev-vdW-DF2": -0.62, "optB88-vdW": -0.86}, {"member": "bare Ru(10-10)", "note": "It binds more strongly beyond a barrier to its entry.", "r²SCAN+rVV10": -0.94, "rev-vdW-DF2": -0.71, "optB88-vdW": -0.92}, {"member": "bare RuO₂(110)", "note": "It binds more strongly beyond a barrier to its entry.", "r²SCAN+rVV10": -0.45, "rev-vdW-DF2": -0.4, "optB88-vdW": -0.6}, {"member": "bare Ta(110)", "note": "It binds more strongly beyond a barrier to its entry.", "r²SCAN+rVV10": -0.55, "rev-vdW-DF2": -0.5, "optB88-vdW": -0.71}, {"member": "bare W(110)", "note": "It binds more strongly beyond a barrier to its entry.", "r²SCAN+rVV10": -0.39, "rev-vdW-DF2": -0.33, "optB88-vdW": -0.52}, {"member": "bare WC(0001), ending in W", "r²SCAN+rVV10": -1.86, "rev-vdW-DF2": -1.77, "optB88-vdW": -1.83}, {"member": "bare amorphous Al₂O₃", "r²SCAN+rVV10": -2.43, "rev-vdW-DF2": -2.1, "optB88-vdW": -2.36, "HSE06-D3(BJ)": -2.68, "ωB97M-V": -2.76}, {"member": "bare amorphous HfO₂", "r²SCAN+rVV10": -3.07, "rev-vdW-DF2": -2.61, "optB88-vdW": -2.9, "HSE06-D3(BJ)": -3.46, "ωB97M-V": -3.45}, {"member": "bare β-Mo₂N(001)", "r²SCAN+rVV10": -2.89, "rev-vdW-DF2": -2.46, "optB88-vdW": -2.5}, {"member": "dried amorphous SiO₂, with strained, exposed Si and 1.4 free OH per nm²", "r²SCAN+rVV10": -0.97, "rev-vdW-DF2": -0.78, "optB88-vdW": -1.04, "HSE06-D3(BJ)": -1.07, "ωB97M-V": -1.06}, {"member": "hydroxylated monoclinic HfO₂(-111), with 2.3 terminal OH and 2.3 bridging OH per nm²", "r²SCAN+rVV10": -0.34, "rev-vdW-DF2": -0.28, "optB88-vdW": -0.43, "HSE06-D3(BJ)": -0.45, "ωB97M-V": -0.4}, {"member": "hydroxylated monoclinic ZrO₂(-111), with 4.5 bridging OH per nm²", "r²SCAN+rVV10": -0.35, "rev-vdW-DF2": -0.3, "optB88-vdW": -0.46, "HSE06-D3(BJ)": -0.47, "ωB97M-V": -0.4}, {"member": "hydroxylated rutile SnO₂(110), with 4.7 terminal OH and 4.7 bridging OH per nm²", "r²SCAN+rVV10": -0.31, "rev-vdW-DF2": -0.25, "optB88-vdW": -0.39, "HSE06-D3(BJ)": -0.42}, {"member": "hydroxylated wurtzite ZnO(0001), with 5.6 bridging OH per nm²", "note": "It binds more strongly beyond a barrier to its entry.", "r²SCAN+rVV10": -0.33, "optB88-vdW": -0.45, "HSE06-D3(BJ)": -0.43, "ωB97M-V": -0.38}, {"member": "methylated amorphous SiO₂ (a model of SiOCH), with 2.8 Si–CH₃ and 1.4 OH per nm²", "r²SCAN+rVV10": -0.45, "rev-vdW-DF2": -0.41, "optB88-vdW": -0.62, "HSE06-D3(BJ)": -0.63, "ωB97M-V": -0.5}, {"member": "β-Si₃N₄(0001) with 6.0 OH and 6.0 NH per nm²", "r²SCAN+rVV10": -0.35, "rev-vdW-DF2": -0.25, "optB88-vdW": -0.44, "HSE06-D3(BJ)": -0.45, "ωB97M-V": -0.4}]}, {"quantity": "the energy of the fastest reaction's top on the full layer, from the reactants, in eV"}, {"quantity": "the whole precursor's adsorption energy on the layer with one molecule missing, in eV", "methods_and_checks": ["Plane-wave PAW DFT on slabs in the DFT code. Learned potentials proposed the structures, r²SCAN+rVV10 converged them, and any other method is a single point on those. Energies have no zero-point terms. Each member has the fastest of its searched reactions, by transition-state theory at 250 °C and 10 Pa, so the sort can change along the series. A product can fall back until its by-product leaves, or until a further step uses it up, which is assumed to take a second. An H atom that splits off an arriving molecule on a metal is assumed not to return. The layer is one packing in a small periodic cell, on an ideal slab, and a missing molecule repeats in every cell. A real layer has a range of gaps, and boundaries and dirt, and can spread aside to make room. A co-reactant can also change it, as by hydrolysing a silane's remaining ligands. So these numbers don't say whether a real film grows. No barrier in a layer has been checked against a measurement. Forty cases on layers were searched again, from another seed and with twice the effort. In r²SCAN+rVV10, 76 bound states moved by 0.06 eV on average (5% of the binding), and three were lower by 0.2 to 0.9 eV. 126 reactions' tops moved by 0.15 eV (13% of their mean distance from the gas's level): 12 were lower by 0.2 to 1.3 eV, and 14 higher by 0.2 to 1.0. So the fastest rate at 250 °C moved over a hundredfold on 17 of 75 faces. Both searches share their potentials and their rules for sites, and can miss the same path. These are calculated steps on ideal slabs, and no forecast of whether or where a film grows, even where the methods agree. A rule that we built on such steps called 22 of 50 published cases of selective deposition rightly (44%), where always saying “no selectivity” gets 25."], "members": [{"member": "Cu₂O(100) with 5.6 bridging OH per nm² (a model of copper's native oxide)", "r²SCAN+rVV10": -1.72, "rev-vdW-DF2": -1.33, "optB88-vdW": -1.58, "HSE06-D3(BJ)": -1.71}, {"member": "Mo(110), with half a layer of O in threefold hollows (2×1)", "r²SCAN+rVV10": -2.59, "rev-vdW-DF2": -2.17, "optB88-vdW": -2.33}, {"member": "Ru(0001), with a quarter layer of O in hcp hollows (2×2)", "r²SCAN+rVV10": -3.02, "rev-vdW-DF2": -2.5, "optB88-vdW": -2.59}, {"member": "Si(100)-(2×1), with one OH and one H on each dimer, and every OH on the same side of the row", "r²SCAN+rVV10": -0.99, "rev-vdW-DF2": -0.81, "optB88-vdW": -1.08, "HSE06-D3(BJ)": -1.14, "ωB97M-V": -1.21}, {"member": "Si₀.₅Ge₀.₅(100), with OH on each dimer's Si and H on its Ge, on alternate sides of the row", "r²SCAN+rVV10": -1.1, "rev-vdW-DF2": -0.88, "optB88-vdW": -1.14, "HSE06-D3(BJ)": -1.27, "ωB97M-V": -1.34}, {"member": "W(110), with half a layer of O in threefold hollows (2×1)", "r²SCAN+rVV10": -2.26, "rev-vdW-DF2": -1.84, "optB88-vdW": -1.93}, {"member": "a disordered RuO₂ layer on Ru(0001), with 3.8 OH per nm² (a model of ruthenium's native oxide)", "r²SCAN+rVV10": -2.49, "rev-vdW-DF2": -2.12, "optB88-vdW": -2.38}, {"member": "amorphous Al₂O₃ with 7.2 OH per nm²", "r²SCAN+rVV10": -1.83, "rev-vdW-DF2": -1.58, "optB88-vdW": -1.89, "HSE06-D3(BJ)": -2.0, "ωB97M-V": -1.97}, {"member": "amorphous HfO₂ with 6.7 OH per nm²", "r²SCAN+rVV10": -2.41, "rev-vdW-DF2": -2.06, "optB88-vdW": -2.37, "HSE06-D3(BJ)": -2.72, "ωB97M-V": -2.61}, {"member": "amorphous InGaZnO₄ with 6.9 OH per nm²", "note": "It binds more strongly beyond a barrier to its entry.", "r²SCAN+rVV10": -0.51, "rev-vdW-DF2": -0.43, "optB88-vdW": -0.65, "HSE06-D3(BJ)": -0.65, "ωB97M-V": -0.56}, {"member": "amorphous MoO₃ with 4.1 OH per nm² (a model of molybdenum's native oxide)", "r²SCAN+rVV10": -1.18, "rev-vdW-DF2": -0.97, "optB88-vdW": -1.28, "HSE06-D3(BJ)": -1.09, "ωB97M-V": -1.24}, {"member": "amorphous Si₂N₂O with 1.7 NH₂, 3.4 OH and 3.4 NH per nm²", "r²SCAN+rVV10": -1.13, "rev-vdW-DF2": -0.83, "optB88-vdW": -1.1, "HSE06-D3(BJ)": -1.25, "ωB97M-V": -1.28}, {"member": "amorphous Ta₂O₅ with 4.7 OH per nm²", "r²SCAN+rVV10": -0.87, "rev-vdW-DF2": -0.6, "optB88-vdW": -0.83, "HSE06-D3(BJ)": -1.01, "ωB97M-V": -0.98}, {"member": "amorphous TiO₂ with 4.1 OH per nm²", "r²SCAN+rVV10": -1.81, "rev-vdW-DF2": -1.34, "optB88-vdW": -1.61, "HSE06-D3(BJ)": -1.93, "ωB97M-V": -1.97}, {"member": "amorphous WO₃ with 4.1 OH per nm² (a model of tungsten's native oxide)", "r²SCAN+rVV10": -1.15, "rev-vdW-DF2": -0.94, "optB88-vdW": -1.21, "HSE06-D3(BJ)": -1.28, "ωB97M-V": -1.27}, {"member": "bare C54-TiSi₂(001)", "r²SCAN+rVV10": -3.89, "rev-vdW-DF2": -3.68, "optB88-vdW": -3.75}, {"member": "bare Co(0001)", "r²SCAN+rVV10": -2.53, "rev-vdW-DF2": -2.26, "optB88-vdW": -2.37}, {"member": "bare CoSi₂(111), ending in a Si–Co–Si trilayer", "note": "No sound bound state of the whole precursor was found."}, {"member": "bare Cu(100)", "r²SCAN+rVV10": -1.88, "rev-vdW-DF2": -1.32, "optB88-vdW": -1.48}, {"member": "bare Cu(110)", "r²SCAN+rVV10": -2.66, "rev-vdW-DF2": -1.84, "optB88-vdW": -1.85}, {"member": "bare Ir(111)", "r²SCAN+rVV10": -2.57, "rev-vdW-DF2": -2.1, "optB88-vdW": -2.2}, {"member": "bare Mo(110)", "r²SCAN+rVV10": -3.43, "rev-vdW-DF2": -3.08, "optB88-vdW": -3.12}, {"member": "bare Rh(111)", "r²SCAN+rVV10": -2.47, "rev-vdW-DF2": -2.03, "optB88-vdW": -2.03}, {"member": "bare Ru(10-10)", "r²SCAN+rVV10": -3.61, "rev-vdW-DF2": -3.23, "optB88-vdW": -3.18}, {"member": "bare RuO₂(110)", "r²SCAN+rVV10": -3.46, "rev-vdW-DF2": -3.25, "optB88-vdW": -3.47}, {"member": "bare Ta(110)", "r²SCAN+rVV10": -3.07, "rev-vdW-DF2": -2.61, "optB88-vdW": -2.7}, {"member": "bare W(110)", "r²SCAN+rVV10": -3.66, "rev-vdW-DF2": -3.3, "optB88-vdW": -3.37}, {"member": "bare β-Mo₂N(001)", "r²SCAN+rVV10": -4.02, "rev-vdW-DF2": -3.49, "optB88-vdW": -3.51}, {"member": "hydroxylated monoclinic HfO₂(-111), with 2.3 terminal OH and 2.3 bridging OH per nm²", "r²SCAN+rVV10": -2.54, "rev-vdW-DF2": -1.97, "optB88-vdW": -2.23, "HSE06-D3(BJ)": -2.81, "ωB97M-V": -2.75}, {"member": "hydroxylated monoclinic ZrO₂(-111), with 4.5 bridging OH per nm²", "r²SCAN+rVV10": -2.27, "rev-vdW-DF2": -1.73, "optB88-vdW": -1.96, "HSE06-D3(BJ)": -2.56, "ωB97M-V": -2.6}, {"member": "hydroxylated rutile SnO₂(110), with 4.7 terminal OH and 4.7 bridging OH per nm²", "r²SCAN+rVV10": -1.86, "rev-vdW-DF2": -1.37, "optB88-vdW": -1.69, "HSE06-D3(BJ)": -2.07}, {"member": "hydroxylated wurtzite ZnO(0001), with 5.6 bridging OH per nm²", "r²SCAN+rVV10": -3.58, "rev-vdW-DF2": -3.16, "optB88-vdW": -3.44, "HSE06-D3(BJ)": -3.9, "ωB97M-V": -3.76}, {"member": "β-Si₃N₄(0001) with 6.0 OH and 6.0 NH per nm²", "r²SCAN+rVV10": -1.82, "rev-vdW-DF2": -1.59, "optB88-vdW": -1.9, "HSE06-D3(BJ)": -2.0, "ωB97M-V": -1.93}]}, {"quantity": "the energy of the fastest reaction's top on the layer with one molecule missing, from the reactants, in eV"}]}